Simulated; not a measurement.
{"property": "migration barrier, by several methods", "host": "C", "host_structure": "diamond-cubic", "defect": "interstitial H", "charge": 1, "unpaired_electrons": 0, "definition": "The highest point of the lowest path that was found on which the guest can travel without end in at least one direction, counted from the defect's lowest form (a form is a relaxed local minimum), at a fixed charge and spin. As for diffusion in equilibrium, the path needn't pass through that form, though a guest that starts there has to get out of it first. The guest may take a host atom's site while that atom stays beside it (within 3.3 Å for the lowest form, unless the path has a lower one, and about 4.7 Å on the way, or 0.3 Å more in the larger cell). It leaves out the energy to form the defect, and any trapping at others. That path is r²SCAN's, for travel in all three dimensions. A rough first look in r²SCAN tried the charges +1 and −1. This one was taken as the lowest of those over part of the gap. It needn't be the stable one at a given Fermi level.", "in_every_method": "The structures are r²SCAN's, in fixed supercells on the host's r²SCAN lattice, and the other methods' values are at those. A method shares the doubts of those that it builds on. There is no zero-point, thermal or spin–orbit term, and the two functionals have no added dispersion term. The values are for supercells with no spin polarisation, and a state with opposite moments on two parts of the defect can be lower. A charged cell has a uniform background, and no correction, which would nearly cancel in a barrier.", "check_against_measurements": "The measured barriers were of guests and vacancies, mostly in silicon, all under 2.1 eV, and none of a halogen. RPA+ and CCSD(T) came no nearer than r²SCAN. The search can miss a lower form or path, which no later method would mend, and a measured barrier can include trapping or be along a harder direction.", "methods": [{"method": "r²SCAN", "program": "dft", "how": "Plane-wave PAW DFT, on the host's r²SCAN lattice, with the supercell fixed and all atoms free. Forms were relaxed from many starts and joined by climbing-image elastic bands, in r²SCAN at 420 eV, in 128 sites with one mean-value k-point. The search then went on from its low forms and hops in 432 sites with the Γ point. In all it took 57 relaxations and 44 bands in r²SCAN. r²SCAN's barrier is from single points on the deciding structures, at 520 eV with one mean-value k-point. Those runs were made earlier, and aren't among the times below.", "known_error": "It missed 20 measured barriers in covalent semiconductors by 0.11 eV on average (at worst 0.75 too low).", "barrier_eV": 0.21}, {"method": "HSE06", "program": "dft", "how": "r²SCAN's value, plus the change from r²SCAN to HSE06 in self-consistent single points, in 128 sites at 520 eV with one mean-value k-point.", "known_error": "It missed 20 measured barriers in covalent semiconductors by 0.14 eV on average (at worst 0.76 too low).", "barrier_eV": 0.15}, {"method": "RPA+ on r²SCAN's orbitals", "program": "dft", "how": "r²SCAN's value, plus the change from r²SCAN to exact exchange with random-phase correlation and a local short-range correction, evaluated once on r²SCAN's orbitals. That is for the whole cell of 128 sites at 500 eV, without the cores' correlation, at the one k-point (½, ½, 0).", "known_error": "It missed 19 measured barriers in covalent semiconductors by 0.11 eV on average (at worst 0.78 too low). Another k-point moved its change by up to 0.24 eV in a test with a small gap, and by 0.03 or less in four others.", "barrier_eV": 0.17, "each_run_with_its_scf": ["10.3 minutes on 32 vCPUs, with 23 GiB", "15.5 minutes on 32 vCPUs, with 23 GiB"]}, {"method": "RPA+ on HSE06's orbitals", "program": "dft", "how": "HSE06's value, plus the change from HSE06 to exact exchange with random-phase correlation and a local short-range correction, evaluated once on HSE06's orbitals. That is for the whole cell of 128 sites at 500 eV, without the cores' correlation, at the one k-point (½, ½, 0).", "known_error": "It missed 20 measured barriers in covalent semiconductors by 0.11 eV on average (at worst 0.77 too low). Other k-points moved its change by up to 0.05 eV in five hops in Si and Ge.", "barrier_eV": 0.18, "each_run_with_its_scf": ["18.6 minutes on 32 vCPUs, with 29 GiB", "19.6 minutes on 32 vCPUs, with 29 GiB"]}, {"method": "CCSD(T) embedded in RPA+", "program": "dft", "how": "The value in RPA+ on HSE06's orbitals, plus the change when coupled cluster with singles, doubles and perturbative triples replaces it for 58 electrons on and around 1 H and 10 C, in the same cell and at the same k-point. It keeps about 8 to 11 virtual natural orbitals for each occupied one, with an MP2 correction for more. The rest of the crystal stays in RPA+.", "known_error": "It missed 20 measured barriers in covalent semiconductors by 0.11 eV on average (at worst 0.73 too low). A larger region or more virtual orbitals moved it by up to 0.03 eV in five simple closed-shell hops.", "barrier_eV": 0.17, "each_run_with_its_scf_and_rpa": ["44.5 minutes on 32 vCPUs, with 35 GiB", "40.8 minutes on 32 vCPUs, with 35 GiB"]}], "warnings_in_those_runs": {"correlation_precision": "With these settings, the correlated method runs partly below double precision."}, "structures": {"about": "r²SCAN's places in the smaller cell, in Å, of the atoms near the change, at the minimum and then at the saddle, where like atoms are paired by nearness. The saddle needn't lie beside the minimum, so the arrows needn't show a single hop, and an atom's periodic image may be nearer to the guest than the place that is shown. A star marks CCSD(T)'s region.", "unit_cell_ang": [[3.56, 0.0, 0.0], [0.0, 3.56, 0.0], [0.0, 0.0, 3.56]], "supercell_ang": [[0.0, 7.12, 7.12], [7.12, 0.0, 7.12], [7.12, 7.12, 0.0]], "atoms": ["H* 0.00 0.00 0.00 → -0.44 -0.09 0.22", "C* -0.58 -0.21 -0.95 → -0.44 -0.08 -0.92", "C* 0.58 0.95 0.21 → 0.51 0.87 0.11", "C* -1.39 -1.02 0.07 → -1.40 -1.04 0.11", "C* 1.39 -0.07 1.02 → 1.36 -0.08 0.98", "C* -0.45 -1.87 0.97 → -0.45 -1.89 0.98", "C* -0.43 1.73 1.00 → -0.44 1.72 0.98", "C* -2.23 -0.09 0.96 → -2.25 -0.09 0.98", "C* 0.43 -1.00 -1.73 → 0.46 -0.99 -1.71", "C* 0.45 -0.97 1.87 → 0.45 -0.97 1.87", "C* -1.33 0.80 1.86 → -1.33 0.81 1.87", "C -1.36 0.81 -1.71 → -1.35 0.82 -1.71", "C 1.36 1.71 -0.81 → 1.35 1.71 -0.82", "C 1.33 -1.86 -0.80 → 1.34 -1.86 -0.80", "C 2.23 -0.96 0.08 → 2.23 -0.97 0.08", "C -0.44 -0.08 2.76 → -0.44 -0.08 2.76", "C -2.22 1.70 -0.80 → -2.23 1.70 -0.80", "C -2.26 -1.90 -0.82 → -2.24 -1.88 -0.82", "C 0.44 -2.76 0.08 → 0.44 -2.76 0.08", "C -1.33 2.59 0.08 → -1.33 2.59 0.08", "C -3.12 0.81 0.08 → -3.12 0.81 0.08", "C 2.23 0.80 -1.70 → 2.23 0.81 -1.70", "C 1.33 -0.08 -2.59 → 1.34 -0.08 -2.60", "C 2.26 0.82 1.90 → 2.24 0.81 1.87", "C 0.44 2.59 -1.70 → 0.45 2.59 -1.70", "C -0.44 1.70 -2.59 → -0.44 1.70 -2.60", "C 3.12 -0.08 -0.81 → 3.12 -0.08 -0.81", "C 0.45 2.61 1.89 → 0.45 2.60 1.87", "C -0.45 -1.89 -2.61 → -0.45 -1.87 -2.60", "C -1.34 -2.75 1.86 → -1.34 -2.76 1.87", "C -3.12 -0.97 1.86 → -3.13 -0.98 1.87"]}, "run_times": ["r²SCAN single point, in the DFT code, 2 runs (129 atoms): 8 to 9 s each on 16 vCPUs (AMD EPYC).", "HSE06 single point, in the DFT code, 2 runs (129 atoms): 22 to 26 s each on 16 vCPUs (AMD EPYC).", "RPA+ single point on r²SCAN's orbitals, in the DFT code, 2 runs (129 atoms): 619 to 930 s each on 32 vCPUs (AMD EPYC).", "RPA+ single point on HSE06's orbitals, in the DFT code, 2 runs (129 atoms): 1,117 to 1,174 s each on 32 vCPUs (AMD EPYC).", "CCSD(T) within RPA+ single point on HSE06's orbitals, in the DFT code, 2 runs (129 atoms): 2,447 to 2,674 s each on 32 vCPUs (AMD EPYC)."]}